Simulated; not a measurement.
{"material": "Fd-3m ZnAl₂O₄(100) on P4/nmm NdOCl(001)", "family": "junctions of semiconductors and insulators", "design": {"substrate": "NdOCl", "film": "ZnAl2O4", "fit": 1}, "method": "One abrupt interface between two stoichiometric slabs in vacuum, at 0 K, with the film strained to the substrate. Indices are on the axes of each space group's standard setting. Each crystal was relaxed beforehand in r²SCAN+rVV10 in VASP. The learned potential PET-MAD ranked its faces and endings, and with D3 chose the arrangement, and but for magnetic metals and some other magnets set the film's thinning and inner displacements and each slab's far face, which DFT holds as they are. r²SCAN+rVV10 in our DFT code (PAW, 480 eV, dipole correction) relaxed up to 6 Å on each side of the interface, and the same atoms of each slab alone, for up to three pairs of endings. The values are those of the pair with the highest work of separation less the cost of its two cuts, which is the potential's less what the bare slabs gain in DFT. Band edges are those of the unstrained bulk crystals in HSE06, plus any spin–orbit shift from r²SCAN in VASP, lined up by the atoms' potentials in each slab's middle, and followed to the interface along any field there.", "check_against_measurements": {"summary": "The valence offsets were compared with published measurements on 103 pairs, whatever face was measured, and the conduction offsets on 40, many of them derived from measured gaps. They were 0.91 and 0.93 eV off (root mean square). Half of the valence offsets were within 0.38 eV, but 19 missed by over 1 eV, and the worst by 3.9 eV. Sorted afterwards, those with a face that is said to be made neutral by a partly filled plane, or with a warning of a field, did no better than predicting no change, and those with a gap of over 6 eV were about 1.2 eV off. The work and the dipole are unchecked. About a fifth of the library was added after this comparison: most of its magnets, ordered alloys and semimetals, every crystal of over 24 atoms, and those with Pr, Nd or a noble gas.", "properties": {"valence offset": {"bar": "missed, with a mean error in a change of 0.92 eV, against a bar of 0.35 and 1.76 for predicting no change", "least_change_taken_as_resolved": "0.95 eV"}, "conduction offset": {"bar": "missed, with a mean error in a change of 0.70 eV, against a bar of 0.35 and 1.42 for predicting no change", "least_change_taken_as_resolved": "0.95 eV"}}}, "known_limit": "Our DFT code often warns that a k-mesh, which is shifted off Γ, lacks the crystal's symmetry. For 107 bulk crystals with that warning, the HSE06 gaps were within 0.1 eV of VASP's. Its effect on the slabs is untested.", "warnings": ["The 4f electrons of Nd are held in the core, as for a trivalent atom, by pslibrary's PAW files with an added f projector that was set by agreement with VASP.", "In real NdOCl, 4f levels can lie inside this gap, which may then be narrower by half an eV or more, and neither code has them.", "Nothing tests how far the two crystals would react in time, or whether this interface could be grown. Other faces, endings or oxygen contents can give very different values."], "caution": "Some of these results are doubtful; see the notes after them.", "substrate": {"formula": "NdOCl", "space_group": "P4/nmm", "lattice_lengths_A": [4.031, 4.031, 6.765], "face": "(001)", "cells_in_the_ending": 1, "outer_planes_before_relaxing": "Cl, Nd at 1.3 Å, O₂ at 2.5 Å", "on_the_relaxed_bare_face": "each element's outermost atom lies at a depth of 0.0 Å for Cl, 1.4 Å for Nd and 2.6 Å for O", "hse06_gap_eV": 5.94, "r2scan_rvv10_gap_without_spin_orbit_coupling_eV": 5.06, "spin_orbit_coupling_included": true, "bare_ionisation_energy_eV": 8.0, "bare_electron_affinity_eV": 2.06}, "film": {"formula": "ZnAl2O4", "space_group": "Fd-3m", "lattice_lengths_A": [8.061, 8.061, 8.061], "face": "(100)", "cells_in_the_ending": 1, "outer_planes_before_relaxing": "AlO₂, Zn at 1.1 Å, Al₂O₄ at 2.1 Å (the cut goes through a plane of Al₂O₄, and leaves it partly filled, with AlO₂)", "on_the_relaxed_bare_face": "each element's outermost atom lies at a depth of 0.0 Å for O, 0.5 Å for Al and 1.4 Å for Zn", "note": "The lattice lengths are the unstrained crystal's, and the bare levels the strained film's.", "hse06_gap_eV": 6.04, "r2scan_rvv10_gap_without_spin_orbit_coupling_eV": 4.76, "spin_orbit_coupling_included": true, "bare_ionisation_energy_eV": 9.4, "bare_electron_affinity_eV": 3.36}, "fit": "1 cell of ZnAl₂O₄(100) on 2 of NdOCl(001), with [01-1] along [110], in 32.5 Å² and 99 atoms; the film is strained by +0.0% and +0.0% in the plane and +0.1% along its normal", "values": {"valence_offset_eV": -0.64, "conduction_offset_eV": -0.54, "work_of_separation_J_per_m2": 1.56, "shortest_distance_across_A": 2.35, "interface_dipole_eV": 0.76, "alignment": "staggered (type II), with the lower conduction edge in ZnAl₂O₄ and the higher valence edge in NdOCl"}, "standard_errors": {"interface_dipole_eV": 0.06}, "definitions": {"valence_offset_eV": "The film's valence edge less the substrate's.", "conduction_offset_eV": "The film's conduction edge less the substrate's.", "work_of_separation_J_per_m2": "The energy to part the interface into two relaxed slabs, with the film still strained.", "shortest_distance_across_A": "The shortest distance between an atom of the substrate and one of the film.", "interface_dipole_eV": "How far joining raises the film's levels against the substrate's, from where a common vacuum level puts them.", "standard_errors": "Rough allowances for tied endings, a field in a slab, charge in r²SCAN's bands or a semimetal's gap on the k-mesh. They aren't statistical, and leave out the method's own error."}, "search": ["the learned potential PET-MAD, with D3's dispersion, relaxed 32 placings of 2 pairs of endings, and has a work of separation of 1.42 J/m² for this one", "NdOCl ends, before relaxing and in one cell of its face, in Cl, Nd at 1.3 Å, O₂ at 2.5 Å", "ZnAl₂O₄ ends, before relaxing and in one cell of its face, in AlO₂, Zn at 1.1 Å, Al₂O₄ at 2.1 Å (the cut goes through a plane of Al₂O₄, and leaves it partly filled, with AlO₂)", "the potential has no spin, and was given La in place of Nd"], "other_endings": ["in the same DFT with ZnAl₂O₄ ending in another arrangement of the same planes, which ranks 0.00 J/m² behind: valence offset −0.65 eV, conduction offset −0.55 eV, dipole +0.64 eV and work of separation 1.56 J/m², with a bare ionisation energy of 9.29 eV for ZnAl₂O₄ and O–Nd nearest across (its joined cell's furthest atom, of O, moved 2.45 Å; less sure, for a rearranged joined cell and a rearranged bare slab)", "another pair of endings ties with the first, in this ranking or in the potential's alone, so its values could have come first"], "bonding": "shortest distance across 2.35 Å (O–Nd, the film's atom first); contacts within 1.17 times their covalent radii and 0.7 Å of both atoms' shortest: O–Nd 6.2 per nm² at 2.35–2.52 Å, Al–Cl 6.2 per nm² at 2.46–2.50 Å, Zn–Cl 3.1 per nm² at 2.51 Å", "structure": {"cell_A": [[4.031, 4.031, 0.0], [-4.031, 4.031, 0.0], [0.0, 0.0, 51.84]], "symbols": "Cl Nd O O Nd Cl Cl Nd O O Nd Cl Cl Nd O O Nd Cl Cl Nd O O Nd Cl Cl Nd O O Nd Cl Cl Nd O O Nd Cl O Al O Zn O O Al Al O O Zn O O Al Al O O Zn O O Al Al O O Zn O O Al Al O O Zn O O Al Al O O Zn O O Al Al O O Zn O O Al Al O O Zn O O Al Al O O Zn O Al O", "substrate_atoms": 36, "positions_from_the_learned_potential_A": [[-2.02, 4.03, 6.52], [0.0, 2.02, 7.96], [-4.03, 4.03, 9.21], [-2.01, 6.05, 9.2], [-2.01, 4.03, 10.44], [0.0, 2.02, 11.84], [-2.02, 4.03, 13.57], [0.0, 2.02, 14.9], [0.0, 0.0, 16.08], [2.02, 2.02, 16.08], [-2.02, 4.03, 17.27], [0.0, 2.02, 18.6], [-2.02, 4.03, 20.33], [0.0, 2.02, 21.74], [-4.01, 4.04, 22.97], [-2.02, 6.03, 22.97], [-2.03, 4.03, 24.26], [0.03, 1.89, 25.72], [2.02, 4.03, 6.52], [0.0, 6.05, 7.96], [0.0, 4.03, 9.21], [-2.01, 2.02, 9.2], [2.02, 4.03, 10.44], [0.0, 6.05, 11.84], [2.02, 4.03, 13.57], [0.0, 6.05, 14.9], [0.0, 4.03, 16.08], [-2.02, 2.02, 16.08], [2.02, 4.03, 17.27], [0.0, 6.05, 18.6], [2.02, 4.03, 20.33], [-0.0, 6.04, 21.75], [-0.01, 4.03, 23.01], [-2.01, 2.03, 22.97], [2.03, 4.03, 24.19], [-0.06, 6.2, 25.64], [-1.82, 2.72, 45.32], [-2.18, 4.25, 44.74], [1.56, 1.87, 44.83], [-1.26, 1.64, 43.93], [-0.18, 6.14, 43.02], [-1.85, 4.31, 42.96], [1.99, 2.33, 43.11], [-0.01, 4.38, 42.68], [0.08, 2.48, 42.74], [1.89, 4.25, 42.9], [-3.09, 3.19, 41.9], [0.18, 4.21, 40.89], [1.94, 2.42, 41.04], [2.08, 4.29, 40.87], [0.05, 2.28, 40.87], [-0.07, 0.38, 40.77], [-1.86, 2.17, 40.77], [-1.01, 5.36, 39.86], [-0.06, 2.16, 38.98], [2.17, 4.42, 38.98], [-1.96, 2.28, 38.86], [0.05, 0.27, 38.86], [0.16, 6.43, 38.74], [-2.07, 4.18, 38.74], [1.06, 3.29, 37.85], [-3.86, 4.19, 36.96], [-2.08, 2.39, 36.96], [-1.97, 4.3, 36.84], [0.05, 6.31, 36.84], [-0.07, 4.4, 36.73], [-1.85, 6.21, 36.73], [-0.96, 1.27, 35.84], [-0.06, 6.19, 34.94], [-1.86, 4.42, 34.94], [2.07, 2.28, 34.83], [0.05, 4.3, 34.83], [0.16, 2.4, 34.71], [1.96, 4.18, 34.71], [-2.97, 3.29, 33.82], [0.17, 4.19, 32.93], [1.95, 2.39, 32.93], [2.07, 4.3, 32.81], [0.05, 2.28, 32.81], [-0.07, 0.37, 32.69], [-1.85, 2.18, 32.69], [-1.01, 5.26, 31.82], [-0.06, 2.16, 30.89], [2.18, 4.41, 30.9], [-1.96, 2.29, 30.8], [0.06, 0.27, 30.81], [0.15, 6.43, 30.77], [-2.1, 4.16, 30.64], [1.13, 3.21, 29.79], [-3.92, 4.12, 28.82], [-2.15, 2.33, 28.88], [-2.04, 4.28, 28.61], [-0.04, 6.27, 28.98], [-0.01, 4.41, 28.69], [-1.81, 6.11, 28.71], [2.79, 5.04, 27.78], [-1.68, 4.0, 26.81], [0.05, 4.08, 26.95], [1.71, 4.13, 26.55]], "relaxed_positions_A": [[-2.02, 4.03, 6.52], [0.0, 2.02, 7.96], [-4.03, 4.03, 9.21], [-2.01, 6.05, 9.2], [-2.01, 4.03, 10.44], [0.0, 2.02, 11.84], [-2.02, 4.03, 13.57], [0.0, 2.02, 14.9], [0.0, 0.0, 16.08], [2.02, 2.02, 16.08], [-2.02, 4.03, 17.27], [0.0, 2.02, 18.6], [-2.02, 4.03, 20.33], [0.0, 2.03, 21.68], [-4.01, 4.04, 22.86], [-2.02, 6.03, 22.88], [-2.04, 4.03, 24.1], [0.04, 1.89, 25.56], [2.02, 4.03, 6.52], [0.0, 6.05, 7.96], [0.0, 4.03, 9.21], [-2.01, 2.02, 9.2], [2.02, 4.03, 10.44], [0.0, 6.05, 11.84], [2.02, 4.03, 13.57], [0.0, 6.05, 14.9], [0.0, 4.03, 16.08], [-2.02, 2.02, 16.08], [2.02, 4.03, 17.27], [0.0, 6.05, 18.6], [2.02, 4.03, 20.33], [0.0, 6.03, 21.69], [-0.01, 4.03, 22.93], [-2.01, 2.03, 22.88], [2.04, 4.03, 24.01], [-0.07, 6.24, 25.52], [-1.83, 2.72, 45.13], [-2.18, 4.24, 44.55], [1.56, 1.87, 44.64], [-1.27, 1.64, 43.74], [-0.19, 6.14, 42.83], [-1.85, 4.3, 42.78], [1.99, 2.32, 42.92], [-0.02, 4.37, 42.49], [0.08, 2.47, 42.55], [1.89, 4.25, 42.71], [-3.09, 3.19, 41.71], [0.18, 4.21, 40.7], [1.93, 2.42, 40.85], [2.08, 4.29, 40.68], [0.05, 2.27, 40.69], [-0.07, 0.37, 40.58], [-1.87, 2.16, 40.58], [-1.02, 5.36, 39.67], [-0.06, 2.16, 38.79], [2.17, 4.41, 38.79], [-1.97, 2.28, 38.67], [0.05, 0.26, 38.67], [0.16, 6.43, 38.55], [-2.07, 4.17, 38.56], [1.06, 3.28, 37.66], [-3.86, 4.19, 36.77], [-2.09, 2.38, 36.77], [-1.97, 4.29, 36.65], [0.05, 6.31, 36.65], [-0.07, 4.4, 36.54], [-1.85, 6.2, 36.54], [-0.96, 1.27, 35.65], [-0.06, 6.19, 34.75], [-1.86, 4.41, 34.75], [2.06, 2.28, 34.64], [0.05, 4.29, 34.64], [0.16, 2.4, 34.52], [1.96, 4.17, 34.52], [-2.97, 3.28, 33.63], [0.17, 4.19, 32.74], [1.95, 2.38, 32.74], [2.06, 4.29, 32.62], [0.05, 2.28, 32.62], [-0.07, 0.37, 32.5], [-1.85, 2.17, 32.5], [-1.01, 5.25, 31.61], [-0.06, 2.16, 30.71], [2.18, 4.4, 30.71], [-1.96, 2.28, 30.6], [0.06, 0.27, 30.61], [0.15, 6.42, 30.57], [-2.1, 4.15, 30.45], [1.12, 3.21, 29.58], [-3.93, 4.12, 28.64], [-2.15, 2.33, 28.69], [-2.04, 4.27, 28.4], [-0.05, 6.26, 28.77], [-0.03, 4.41, 28.49], [-1.81, 6.1, 28.53], [2.8, 5.05, 27.55], [-1.68, 4.0, 26.6], [0.05, 4.1, 26.73], [1.71, 4.14, 26.33]], "largest_force_eV_per_A": 0.064}, "notes_on_the_results": {"warnings": ["ZnAl₂O₄'s bare levels, and so the dipole, are those of its partly filled plane, and may be far from a real surface's. So may the line-up, where the crystals hardly bond."]}, "run_times": ["structure search with the learned potential PET-MAD and D3 (99 atoms): 336 s on 16 vCPUs (AMD EPYC).", "r²SCAN+rVV10 potentials and edges of a bulk crystal in our DFT code, 2 runs (6 to 14 atoms): 5 to 7 s each on 16 vCPUs (AMD EPYC).", "HSE06 band edges of a bulk crystal in our DFT code (6 atoms): 30 s on 16 vCPUs (Intel Xeon).", "HSE06 band edges of a bulk crystal in our DFT code (14 atoms): 9 s on 16 vCPUs (AMD EPYC).", "r²SCAN+rVV10 relaxation of a slab in our DFT code, 5 runs (36 to 99 atoms): 65 to 301 s each on 16 vCPUs (Intel Xeon).", "r²SCAN+rVV10 single point of a slab in our DFT code, 5 runs (36 to 99 atoms): 24 to 143 s each on 16 vCPUs (Intel Xeon)."]}